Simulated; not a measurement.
{"formula": "Fr2NaTlCl6", "space_group": "Fm-3m", "property": "orbital make-up of the electronic states", "method": {"name": "r²SCAN+rVV10, with Löwdin's projections of the states", "program": "our DFT code", "known_error": "In our tests on 61 crystals, our DFT code and VASP agreed within 0.05 eV on a centre and 1 point on a share nine times in ten, but another choice of orbitals often changes a share by 10 to 60% of itself, and typically moves a centre by 0.1 eV, or by 0.3 for an early metal's d and 0.7 for a metal's p."}, "notes": ["Our DFT code projects the states on free atoms' orbitals, made orthogonal by Löwdin's method, and our own script averages over energy, so counts and shares are approximate.", "A shell's centre is the mean energy of the middle 80% of its filled states, over all its element's atoms, and its marks are the means around their 10% and 90% points. Its count includes its share of the bonds, so a formally empty shell has one too.", "Energies are from the valence-band top, and states are counted down to −17 eV. A shell may have gaps between its marks, so its centre is a mean and needn't be a level. Weight in a distant band can pull a mark far out, and the centre too.", "The shares of the highest filled and the lowest empty state are means over any states that are degenerate with them. Those within 0.3 eV can differ, since a flatter band nearby can outweigh that state.", "The rest of the states lies in shells that aren't named, such as most elements' outer s, or in no orbital, as between the atoms. Most metals' empty p shells aren't projected on, so their neighbours' counts and shares take in part of that weight.", "These states are calculated without spin–orbit coupling, which would split Tl 6p.", "The remaining notes are on the crystal's structure and ground state.", "Nearly all the compounds of Fr from which the hull is built are copies of like elements' compounds, so a missing competing phase is likelier than usual.", "The gap of a halide in r²SCAN+rVV10 is typically 25 to 35% too narrow, by our tests."], "structure": {"cell": {"a": 10.638}, "sites": [["Fr", "8c", 0.25, 0.25, 0.25], ["Na", "4a", 0, 0, 0], ["Tl", "4b", 0.5, 0.5, 0.5], ["Cl", "24e", 0.2563, 0, 0]], "relaxed_in": "r²SCAN+rVV10", "starting_structure": "a guess, made by putting other elements into another crystal's structure, with its cell estimated from like compounds, by learned potentials and a fit to DFT's volumes"}, "values": {"filled_shells": {"Tl 6s": {"electrons_per_atom": 1.0, "centre_eV": -5.62, "lower_mark_eV": -12.8, "upper_mark_eV": -4.9}, "Tl 6p": {"electrons_per_atom": 1.4, "centre_eV": null, "lower_mark_eV": null, "upper_mark_eV": -1.9}, "Cl 3p": {"electrons_per_atom": 5.6, "centre_eV": -0.87, "lower_mark_eV": -2.7, "upper_mark_eV": -0.2}}, "shares_within_0.3_eV_of_the_valence_band_top_percent": {"Cl 3p": 98, "the rest": 2}, "shares_within_0.3_eV_of_the_conduction_band_bottom_percent": {"Tl 6s": 44, "Cl 3p": 37, "the rest": 19}, "shares_of_the_highest_filled_state_percent": {"Cl 3p": 100}, "shares_of_the_lowest_empty_state_percent": {"Tl 6s": 44, "Cl 3p": 33, "the rest": 23}}, "ground_state": {"method": "r²SCAN+rVV10", "program": "our DFT code", "energy_above_hull_meV_per_atom": 0, "magnetic_order": "none"}, "notes_on_the_results": {"notes": ["Part of Tl 6p lies far down, among the s bands, which pull its lower mark down to −13.3 eV, and can pull its centre too, which comes out at −6.62 eV, so neither is given as a value."]}, "run_times": {"this_property": ["Our DFT code, r²SCAN+rVV10 single point with density of states (10 atoms, 4×4×4 k-mesh, 9×9×9 k-mesh for the density of states): 12 s on 16 vCPUs (Intel Xeon)."]}}